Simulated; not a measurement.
{"series": "Co clusters on Ta(110)", "what_changes": "the number of atoms", "about": "These values are gathered from the members' own records, and the series may have further members that aren't given here. A pair of members is compared in the methods that have both. The methods disagree on it if two put it in opposite orders, each by more than any stated margin, and it's otherwise too close to tell if one is within that margin. Signs are counted likewise. A percentage is null where the mean size is within the margin. Agreement between methods doesn't show that they're right.", "quantities": [{"quantity": "binding of the last atom, against a lone adatom, in eV", "methods_and_checks": ["Slab DFT in our DFT code, on the lowest flat and heaped clusters that a search with learned potentials and DFT found. Each semilocal method relaxed those, and any hybrid's or VASP's values are single points. A positive binding is a gain. One that breaks or much stretches a bond of the slab counts as reacted, and is used only where no other was found, or where most clusters react. A cluster is heaped if an atom sits on top of others, or stands over 1.2 Å above one and clearly further from the slab, so an upright one counts. Any other is called flat, and can be tilted, puckered or even three-dimensional. Either may be a saddle. This method missed our own marks against measurements. In r²SCAN+rVV10, dimers' binding on metals had a median error of 47% (0.09 eV; always guessing the measured median gives 34%), too strong in 6 of 14, with the right sign in 10 of 11 changes over 0.1 eV. Lone atoms' binding, nearly all on metals, had a median error of 26% (0.53 eV; always guessing the measured median gives 15%), too strong in 21 of 26, with the right sign in 48 of 62 changes over 0.1 eV. Whether the flat cluster of six is the lower gave the observed wetting in 50 of 59 pairs, and wrongly said 'wets' in 9 and 'does not wet' in 0, while guessing that metals alone are wetted gets 50. No nitride, silica or passivated face was among these. The search can miss a form's lowest cluster, and the slab, its mesh or a sheet's cell can be too small. A search of twice the effort from another seed, on 25 random pairs whose surface mostly stays intact, ended over 0.1 eV lower for 8 of 129 structures and as much higher for 1 (by at most 1.2 eV, or 11% of that one's binding against free atoms). It found 6 forms that the first hadn't, and missed 3. With a denser mesh (and a metal one layer thicker) or a wider sheet, the binding per atom of 12 clusters of four against free atoms moved by at most 0.09 eV (2%). Heaped less flat moved by at most 0.11 eV (10% of its mean size), but for one case whose new search missed the lowest heap, by 2.0 eV."], "members": [{"member": "2 atoms", "r²SCAN+rVV10": -0.01, "RPBE": -0.11}, {"member": "3 atoms", "r²SCAN+rVV10": 0.06, "RPBE": -0.14}, {"member": "4 atoms", "r²SCAN+rVV10": 0.1, "RPBE": 0.01}, {"member": "5 atoms", "r²SCAN+rVV10": 0.15, "RPBE": 0.03}, {"member": "6 atoms", "r²SCAN+rVV10": 0.21, "RPBE": -0.02}], "agreement": {"margin": 0.05, "RPBE against r²SCAN+rVV10": {"on_each_member's_sign": {"agree": 0, "disagree": 1, "too_close_to_tell": 4}, "on_each_pair's_order": {"agree": 5, "disagree": 0, "too_close_to_tell": 5}, "mean_difference": -0.148, "mean_absolute_difference_as_percent_of_the_mean_size": 139.6, "mean_absolute_difference_in_changes_between_members_as_percent_of_their_mean_size": 71.7}}}, {"quantity": "energy per atom over the bulk metal, in eV", "methods_and_checks": ["Slab DFT in our DFT code, on the lowest flat and heaped clusters that a search with learned potentials and DFT found. Each semilocal method relaxed those, and any hybrid's or VASP's values are single points. A positive binding is a gain. One that breaks or much stretches a bond of the slab counts as reacted, and is used only where no other was found, or where most clusters react. A cluster is heaped if an atom sits on top of others, or stands over 1.2 Å above one and clearly further from the slab, so an upright one counts. Any other is called flat, and can be tilted, puckered or even three-dimensional. Either may be a saddle. This method missed our own marks against measurements. In r²SCAN+rVV10, dimers' binding on metals had a median error of 47% (0.09 eV; always guessing the measured median gives 34%), too strong in 6 of 14, with the right sign in 10 of 11 changes over 0.1 eV. Lone atoms' binding, nearly all on metals, had a median error of 26% (0.53 eV; always guessing the measured median gives 15%), too strong in 21 of 26, with the right sign in 48 of 62 changes over 0.1 eV. Whether the flat cluster of six is the lower gave the observed wetting in 50 of 59 pairs, and wrongly said 'wets' in 9 and 'does not wet' in 0, while guessing that metals alone are wetted gets 50. No nitride, silica or passivated face was among these. The search can miss a form's lowest cluster, and the slab, its mesh or a sheet's cell can be too small. A search of twice the effort from another seed, on 25 random pairs whose surface mostly stays intact, ended over 0.1 eV lower for 8 of 129 structures and as much higher for 1 (by at most 1.2 eV, or 11% of that one's binding against free atoms). It found 6 forms that the first hadn't, and missed 3. With a denser mesh (and a metal one layer thicker) or a wider sheet, the binding per atom of 12 clusters of four against free atoms moved by at most 0.09 eV (2%). Heaped less flat moved by at most 0.11 eV (10% of its mean size), but for one case whose new search missed the lowest heap, by 2.0 eV."], "members": [{"member": "2 atoms", "r²SCAN+rVV10": 0.25, "RPBE": 0.03}, {"member": "3 atoms", "r²SCAN+rVV10": 0.23, "RPBE": 0.06}, {"member": "4 atoms", "r²SCAN+rVV10": 0.2, "RPBE": 0.04}, {"member": "5 atoms", "r²SCAN+rVV10": 0.18, "RPBE": 0.02}, {"member": "6 atoms", "r²SCAN+rVV10": 0.16, "RPBE": 0.02}], "agreement": {"margin": 0.04, "RPBE against r²SCAN+rVV10": {"on_each_member's_sign": {"agree": 1, "disagree": 0, "too_close_to_tell": 4}, "on_each_pair's_order": {"agree": 0, "disagree": 0, "too_close_to_tell": 10}, "mean_difference": -0.17, "mean_absolute_difference_as_percent_of_the_mean_size": 83.3, "mean_absolute_difference_in_changes_between_members_as_percent_of_their_mean_size": 73.9}}}, {"quantity": "heaped less flat, for the whole cluster (positive if flat is lower), in eV", "methods_and_checks": ["Slab DFT in our DFT code, on the lowest flat and heaped clusters that a search with learned potentials and DFT found. Each semilocal method relaxed those, and any hybrid's or VASP's values are single points. A positive binding is a gain. One that breaks or much stretches a bond of the slab counts as reacted, and is used only where no other was found, or where most clusters react. A cluster is heaped if an atom sits on top of others, or stands over 1.2 Å above one and clearly further from the slab, so an upright one counts. Any other is called flat, and can be tilted, puckered or even three-dimensional. Either may be a saddle. This method missed our own marks against measurements. In r²SCAN+rVV10, dimers' binding on metals had a median error of 47% (0.09 eV; always guessing the measured median gives 34%), too strong in 6 of 14, with the right sign in 10 of 11 changes over 0.1 eV. Lone atoms' binding, nearly all on metals, had a median error of 26% (0.53 eV; always guessing the measured median gives 15%), too strong in 21 of 26, with the right sign in 48 of 62 changes over 0.1 eV. Whether the flat cluster of six is the lower gave the observed wetting in 50 of 59 pairs, and wrongly said 'wets' in 9 and 'does not wet' in 0, while guessing that metals alone are wetted gets 50. No nitride, silica or passivated face was among these. The search can miss a form's lowest cluster, and the slab, its mesh or a sheet's cell can be too small. A search of twice the effort from another seed, on 25 random pairs whose surface mostly stays intact, ended over 0.1 eV lower for 8 of 129 structures and as much higher for 1 (by at most 1.2 eV, or 11% of that one's binding against free atoms). It found 6 forms that the first hadn't, and missed 3. With a denser mesh (and a metal one layer thicker) or a wider sheet, the binding per atom of 12 clusters of four against free atoms moved by at most 0.09 eV (2%). Heaped less flat moved by at most 0.11 eV (10% of its mean size), but for one case whose new search missed the lowest heap, by 2.0 eV."], "members": [{"member": "5 atoms", "r²SCAN+rVV10": 1.03, "RPBE": 1.15}, {"member": "6 atoms", "r²SCAN+rVV10": 1.09, "RPBE": 1.07}], "agreement": {"margin": 0.05, "RPBE against r²SCAN+rVV10": {"on_each_member's_sign": {"agree": 2, "disagree": 0}, "on_each_pair's_order": {"agree": 0, "disagree": 1}, "mean_difference": 0.05, "mean_absolute_difference_as_percent_of_the_mean_size": 6.6, "mean_absolute_difference_in_changes_between_members_as_percent_of_their_mean_size": 233.3}}}]}